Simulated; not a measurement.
{"formula": "CaAgP3O9", "space_group": "P-1", "property": "band gap", "method": {"name": "HSE06, without phonons or spin–orbit coupling, but for the values that name the coupling", "program": "dft"}, "notes": ["Coordinates of k are in the reciprocal axes of the conventional cell."], "values": {"band_gap_eV": 5.06, "gap_type": "indirect", "valence_top_at": "zone-boundary point k = (0, 0.5, 0.5)", "conduction_bottom_at": "Γ", "least_direct_gap_eV": 5.21, "least_direct_gap_at": "Γ", "band_gap_with_spin_orbit_eV": 5.0}, "structure": {"cell": {"a": 6.735, "b": 6.982, "c": 7.732, "alpha": 83.08, "beta": 82.16, "gamma": 83.71}, "sites": [["Ag", "2i", 0.0173, 0.1045, 0.1628], ["Ca", "2i", 0.4929, 0.7713, 0.8655], ["P", "2i", 0.1218, 0.609, 0.2227], ["P", "2i", 0.3223, 0.8277, 0.4448], ["P", "2i", 0.3274, 0.2972, 0.7802], ["O", "2i", 0.1155, 0.3632, 0.7173], ["O", "2i", 0.1776, 0.7566, 0.0712], ["O", "2i", 0.182, 0.4005, 0.2074], ["O", "2i", 0.1953, 0.6648, 0.3975], ["O", "2i", 0.2834, 0.8336, 0.6383], ["O", "2i", 0.2944, 0.009, 0.3242], ["O", "2i", 0.3273, 0.1113, 0.9011], ["O", "2i", 0.4125, 0.4539, 0.8528], ["O", "2i", 0.4483, 0.2641, 0.5917]], "relaxed_in": "r²SCAN", "starting_structure": "a guess, made by putting other elements into another crystal's structure, and relaxing or resizing it with learned potentials"}, "ground_state": {"method": "r²SCAN", "program": "dft", "energy_above_hull_meV_per_atom": 0, "band_gap_eV": 3.67, "magnetic_order": "none"}, "notes_on_the_results": {"notes": ["The gap with spin–orbit coupling is HSE06's, less the 0.06 eV that the coupling takes from the gap in r²SCAN on this structure."], "on_the_method": {"known_error": "In our tests on crystals other than halides to which it gave 4 to 6 eV, HSE06 missed 14 measured band gaps by 0.4 eV on average, nearly always too narrow, and 28 edges of absorption by as much, either way."}}, "run_times": {"this_property": ["HSE06 single point (28 atoms, 16 k-points): 20 s on 16 vCPUs (AMD EPYC).", "r²SCAN+SOC single point with band energies (28 atoms, 36 k-points, with a search for the band edges over many further k-points): 35 s on 16 vCPUs (AMD EPYC).", "Together these used 15 vCPU-minutes.", "Of these, the runs added for a study of the band edges with spin–orbit coupling (methods run: r²SCAN+SOC) used 9.3 vCPU-minutes.", "A calculation may also rest on runs that weren't added for it."]}}